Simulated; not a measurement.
{"material": "P4₂/mnm TaO₂(110) on Cmc2₁ Cs₂Se₃(110)", "family": "metals on semiconductors and insulators", "design": {"substrate": "Cs2Se3", "film": "TaO2", "fit": 1}, "method": "One abrupt interface between two stoichiometric slabs in vacuum, at 0 K, with the film strained to the substrate. Indices are on the axes of each space group's standard setting. Each crystal was relaxed beforehand in r²SCAN+rVV10 in VASP. The learned potential PET-MAD ranked its faces and endings, and with D3 chose the arrangement, and but for magnetic metals and some other magnets set the film's thinning and inner displacements and each slab's far face, which DFT holds as they are. r²SCAN+rVV10 in our DFT code (PAW, 480 eV, dipole correction) relaxed up to 6 Å on each side of the interface, and the same atoms of each slab alone, for up to three pairs of endings. The values are those of the pair with the highest work of separation less the cost of its two cuts, which is the potential's less what the bare slabs gain in DFT. Band edges are those of the unstrained bulk crystals in HSE06, plus any spin–orbit shift from r²SCAN in VASP, lined up by the atoms' potentials in each slab's middle, and followed to the interface along any field there.", "check_against_measurements": {"summary": "The barriers were compared with published measurements on 249 pairs, whatever face was measured and with a pair's two barriers related by its measured gap, and were 0.45 eV off for electrons and 0.53 for holes (root mean square), with the largest misses on wide gaps. Their differences between two substrates under one metal beat predicting none, though for electrons only narrowly without the gaps of over 5 eV, but those between two metals on one substrate didn't: they were 0.44 eV off against 0.38, though 70% of those measured at 0.2 eV or more had the right sign. The works were compared with those of 62 pairs, mostly from liquid drops on ceramics or glass and then raised by 28% (the median by which the solid metals' calculated surface energies exceed their liquids' measured surface tensions), and were 0.76 J/m² too high on average, most of all on nitrides, SiC and diamond, and their differences were worse than predicting none (1.04 against 0.54 J/m²). The dipole is unchecked. Where two metals' barriers were calculated to differ by 0.65 eV or more, the measured difference was typically a third of that, so a ranking of metals is the calculation's, and may not hold in real contacts. The 25 electron barriers that were calculated at 0.6 eV or less, with 1.5 eV or more for holes, were 0.5 eV too low on average. About a fifth of the library was added after this comparison: most of its magnets, ordered alloys and semimetals, every crystal of over 24 atoms, and those with Pr, Nd or a noble gas. Eleven electron barriers with those metals, seven of them Cr's, were then 0.77 eV off, or 0.43 without Cr on BN, which was 2.2 eV too low. Three more were stopped unfinished.", "properties": {"electron barrier": {"bar": "missed, with an error in a change of substrate of 0.63 eV, against a bar of 0.40 and 1.31 for predicting no change", "least_change_taken_as_resolved": "0.65 eV"}, "hole barrier": {"bar": "missed, with an error in a change of substrate of 0.80 eV, against a bar of 0.40 and 1.71 for predicting no change", "least_change_taken_as_resolved": "0.8 eV"}}, "failed": {"a barrier's change between two metals on one substrate": "an error of 0.44 eV, against a bar of 0.40 and 0.38 for predicting no change", "work of separation": "an error in a change of 1.04 J/m², against a bar of 0.45 and 0.54 for predicting no change"}}, "known_limit": "Against measurements of liquid metals on crystals with a gap, this method's works of separation did worse than predicting no change. They are those of ideal, clean faces, and can be many times the measured ones, above all on diamond, SiC and nitrides.", "warnings": ["Nothing tests how far the two crystals would react in time, or whether this interface could be grown. Other faces, endings or oxygen contents can give very different values."], "caution": "Some of these results are doubtful; see the notes after them.", "substrate": {"formula": "Cs2Se3", "space_group": "Cmc2_1", "lattice_lengths_A": [7.955, 11.486, 8.168], "face": "(110)", "cells_in_the_ending": 1, "outer_planes_before_relaxing": "CsSe, Se at 1.4 Å, CsSe at 2.2 Å", "on_the_relaxed_bare_face": "each element's outermost atom lies at a depth of 0.0 Å for Se and 0.1 Å for Cs", "hse06_gap_eV": 1.64, "r2scan_rvv10_gap_without_spin_orbit_coupling_eV": 1.02, "spin_orbit_coupling_included": true, "bare_ionisation_energy_eV": 4.19, "bare_electron_affinity_eV": 2.56}, "film": {"formula": "TaO2", "space_group": "P4_2/mnm", "lattice_lengths_A": [4.948, 4.948, 2.853], "face": "(110)", "cells_in_the_ending": 1, "outer_planes_before_relaxing": "O, Ta₂O₂ at 1.5 Å", "on_the_relaxed_bare_face": "each element's outermost atom lies at a depth of 0.0 Å for O and 1.2 Å for Ta", "note": "The lattice lengths are the unstrained crystal's, and the bare levels the strained film's.", "bare_work_function_eV": 4.73}, "fit": "3 cells of TaO₂(110) on 1 of Cs₂Se₃(110), with [1-10] along [1-10], in 57.1 Å² and 112 atoms; the film is strained by −0.2% and −4.6% in the plane and +1.5% along its normal", "values": {"electron_barrier_eV": 1.05, "hole_barrier_eV": 0.59, "work_of_separation_J_per_m2": 0.86, "shortest_distance_across_A": 2.56, "interface_dipole_eV": 1.12}, "standard_errors": {}, "definitions": {"electron_barrier_eV": "The substrate's conduction edge less the Fermi level.", "hole_barrier_eV": "The Fermi level less the substrate's valence edge.", "work_of_separation_J_per_m2": "The energy to part the interface into two relaxed slabs, with the film still strained.", "shortest_distance_across_A": "The shortest distance between an atom of the substrate and one of the film.", "interface_dipole_eV": "How far joining raises the film's levels against the substrate's, from where a common vacuum level puts them."}, "search": ["the learned potential PET-MAD, with D3's dispersion, relaxed 32 placings, and has a work of separation of 0.89 J/m² for this one", "Cs₂Se₃ ends, before relaxing and in one cell of its face, in CsSe, Se at 1.4 Å, CsSe at 2.2 Å", "TaO₂ ends, before relaxing and in one cell of its face, in O, Ta₂O₂ at 1.5 Å"], "other_endings": [], "bonding": "shortest distance across 2.56 Å (Ta–Se, the film's atom first); contacts within 1.17 times their covalent radii and 0.7 Å of both atoms' shortest: Ta–Se 3.5 per nm² at 2.56–2.67 Å, O–Cs 3.5 per nm² at 2.88–2.98 Å", "structure": {"cell_A": [[6.986, 0.0, 0.0], [0.0, 8.168, 0.0], [0.0, 0.0, 56.0]], "symbols": "Cs Se Se Cs Se Se Cs Se Se Cs Cs Se Se Cs Se Se Cs Se Se Cs Cs Se Se Cs Se Se Cs Se Se Cs Cs Se Se Cs Se Se Cs Se Se Cs O Ta Ta O O O O Ta Ta O O O O Ta Ta O O O O Ta Ta O O O O Ta Ta O O O O Ta Ta O O O O Ta Ta O O O O Ta Ta O O O O Ta Ta O O O O Ta Ta O O O O Ta Ta O O O O Ta Ta O O O", "substrate_atoms": 40, "positions_from_the_learned_potential_A": [[4.71, 0.17, 7.54], [1.18, 1.19, 7.48], [6.87, 2.56, 8.9], [1.02, 6.28, 9.56], [4.54, 5.4, 9.79], [6.27, 1.2, 10.76], [2.84, 2.29, 10.8], [3.9, 6.76, 11.64], [2.39, 5.37, 12.87], [5.9, 4.11, 13.02], [0.32, 0.03, 14.0], [3.83, 1.29, 14.15], [2.33, 2.66, 15.39], [3.43, 6.39, 16.15], [6.98, 5.37, 16.33], [1.7, 1.29, 17.23], [5.24, 2.3, 17.41], [6.34, 6.75, 18.17], [4.84, 5.37, 19.41], [1.37, 4.11, 19.56], [2.78, 0.03, 20.54], [6.29, 1.29, 20.69], [4.79, 2.66, 21.93], [5.89, 6.39, 22.69], [2.45, 5.37, 22.87], [4.15, 1.29, 23.77], [0.72, 2.3, 23.95], [1.81, 6.75, 24.71], [0.31, 5.37, 25.95], [3.82, 4.11, 26.1], [5.23, 0.03, 27.08], [1.76, 1.29, 27.23], [0.27, 2.77, 28.37], [1.2, 6.43, 29.36], [4.65, 5.24, 29.28], [6.44, 1.34, 30.09], [3.0, 2.12, 30.71], [4.48, 6.88, 30.95], [2.85, 4.12, 34.09], [6.36, 4.22, 32.33], [2.85, 0.11, 48.52], [6.38, 0.1, 46.84], [2.91, 1.47, 47.2], [4.97, 1.47, 47.37], [0.83, 1.47, 47.3], [2.88, 0.11, 45.67], [6.3, 0.12, 45.01], [2.84, 0.11, 43.51], [6.33, 1.48, 43.41], [1.31, 1.47, 43.6], [4.36, 1.47, 43.57], [6.33, 0.12, 41.93], [2.84, 0.11, 41.47], [6.33, 0.11, 39.79], [2.84, 1.52, 39.96], [4.81, 1.45, 39.92], [0.87, 1.45, 39.92], [2.83, 0.1, 38.41], [6.33, 0.1, 37.75], [2.85, 0.05, 36.57], [6.35, 1.56, 36.24], [1.45, 1.47, 36.2], [4.24, 1.46, 36.2], [6.34, 0.14, 34.97], [2.85, 2.83, 48.52], [6.38, 2.82, 46.84], [2.91, 4.19, 47.2], [4.97, 4.19, 47.37], [0.83, 4.19, 47.3], [2.88, 2.84, 45.67], [6.3, 2.84, 45.01], [2.84, 2.84, 43.51], [6.33, 4.2, 43.41], [1.31, 4.19, 43.6], [4.36, 4.19, 43.57], [6.33, 2.84, 41.93], [2.84, 2.84, 41.47], [6.33, 2.84, 39.87], [2.84, 4.19, 39.91], [4.82, 4.2, 39.92], [0.86, 4.2, 39.92], [2.84, 2.81, 38.38], [6.33, 2.7, 37.92], [2.85, 2.96, 36.33], [6.34, 4.17, 36.41], [1.29, 4.21, 36.74], [4.4, 4.22, 36.75], [6.3, 2.87, 34.89], [2.85, 5.55, 48.52], [6.38, 5.55, 46.84], [2.91, 6.91, 47.2], [4.97, 6.91, 47.37], [0.83, 6.91, 47.3], [2.88, 5.56, 45.67], [6.3, 5.56, 45.01], [2.84, 5.56, 43.51], [6.33, 6.92, 43.41], [1.31, 6.92, 43.6], [4.36, 6.92, 43.57], [6.33, 5.56, 41.93], [2.84, 5.56, 41.47], [6.33, 5.57, 39.84], [2.84, 6.89, 39.99], [4.81, 6.94, 39.9], [0.87, 6.94, 39.91], [2.84, 5.61, 38.39], [6.34, 5.72, 37.88], [2.85, 5.53, 36.45], [6.34, 6.83, 36.17], [1.41, 6.96, 36.06], [4.29, 6.96, 36.05], [6.36, 5.49, 34.88]], "relaxed_positions_A": [[4.71, 0.17, 7.54], [1.18, 1.19, 7.48], [6.87, 2.56, 8.9], [1.02, 6.28, 9.56], [4.54, 5.4, 9.79], [6.27, 1.2, 10.76], [2.84, 2.29, 10.8], [3.9, 6.76, 11.64], [2.39, 5.37, 12.87], [5.9, 4.11, 13.02], [0.32, 0.03, 14.0], [3.83, 1.29, 14.15], [2.33, 2.66, 15.39], [3.43, 6.39, 16.15], [6.98, 5.37, 16.33], [1.7, 1.29, 17.23], [5.24, 2.3, 17.41], [6.34, 6.75, 18.17], [4.84, 5.37, 19.41], [1.37, 4.11, 19.56], [2.78, 0.03, 20.54], [6.29, 1.29, 20.69], [4.79, 2.66, 21.93], [5.89, 6.39, 22.69], [2.45, 5.37, 22.87], [4.15, 1.29, 23.77], [0.72, 2.3, 23.95], [1.81, 6.75, 24.71], [0.31, 5.37, 25.95], [3.82, 4.11, 26.1], [5.23, 0.03, 27.08], [1.76, 1.29, 27.23], [0.26, 2.74, 28.37], [1.2, 6.44, 29.32], [4.64, 5.31, 29.28], [6.48, 1.32, 30.14], [3.03, 2.16, 30.62], [4.47, 6.97, 30.93], [2.87, 4.23, 33.83], [6.38, 4.27, 32.23], [2.89, 0.04, 48.21], [6.42, 0.03, 46.53], [2.95, 1.4, 46.88], [5.0, 1.4, 47.05], [0.86, 1.4, 46.98], [2.92, 0.04, 45.35], [6.34, 0.05, 44.69], [2.87, 0.04, 43.19], [6.36, 1.41, 43.1], [1.35, 1.4, 43.29], [4.39, 1.4, 43.25], [6.37, 0.05, 41.61], [2.87, 0.05, 41.16], [6.37, 0.05, 39.4], [2.87, 1.41, 39.62], [4.89, 1.38, 39.65], [0.86, 1.38, 39.64], [2.87, 0.0, 38.07], [6.36, 0.07, 37.45], [2.87, -0.04, 36.19], [6.36, 1.45, 35.84], [1.48, 1.42, 35.82], [4.26, 1.42, 35.82], [6.37, 0.07, 34.54], [2.89, 2.76, 48.21], [6.42, 2.76, 46.53], [2.95, 4.12, 46.88], [5.0, 4.12, 47.05], [0.86, 4.12, 46.98], [2.92, 2.77, 45.35], [6.34, 2.77, 44.69], [2.87, 2.77, 43.19], [6.36, 4.13, 43.1], [1.35, 4.12, 43.29], [4.39, 4.13, 43.25], [6.37, 2.77, 41.61], [2.87, 2.77, 41.16], [6.37, 2.85, 39.55], [2.87, 4.07, 39.62], [4.81, 4.14, 39.75], [0.94, 4.14, 39.75], [2.87, 2.73, 38.07], [6.36, 2.44, 37.58], [2.87, 2.92, 36.02], [6.36, 4.15, 36.65], [1.33, 4.12, 36.52], [4.41, 4.12, 36.52], [6.36, 2.97, 34.91], [2.89, 5.48, 48.21], [6.42, 5.48, 46.53], [2.95, 6.85, 46.88], [5.0, 6.84, 47.05], [0.86, 6.84, 46.98], [2.92, 5.49, 45.35], [6.34, 5.49, 44.69], [2.87, 5.49, 43.19], [6.36, 6.85, 43.1], [1.35, 6.85, 43.29], [4.39, 6.85, 43.25], [6.37, 5.49, 41.61], [2.87, 5.49, 41.16], [6.37, 5.42, 39.55], [2.87, 6.88, 39.69], [4.88, 6.89, 39.65], [0.87, 6.89, 39.64], [2.87, 5.54, 38.17], [6.36, 5.84, 37.59], [2.87, 5.5, 36.18], [6.36, 6.83, 35.82], [1.35, 6.88, 35.98], [4.39, 6.88, 35.98], [6.37, 5.28, 34.92]], "largest_force_eV_per_A": 0.06}, "notes_on_the_results": {"warnings": ["The joined cell has rearranged, moving an atom of Se in Cs₂Se₃ by 1.8 Å, and another search could end elsewhere.", "The crystals have begun to react or mix, and the values include that. These atoms have lost at least half of their shortest bonds to their own crystal, and are bonded to the other: 1 Se of Cs₂Se₃ (from Se to Ta)."]}, "run_times": ["structure search with the learned potential PET-MAD and D3 (112 atoms): 271 s on 16 vCPUs (AMD EPYC).", "r²SCAN+rVV10 potentials and edges of a bulk crystal in our DFT code (10 atoms): 11 s on 16 vCPUs (Intel Xeon).", "HSE06 band edges of a bulk crystal in our DFT code (10 atoms): 37 s on 16 vCPUs (Intel Xeon).", "r²SCAN+rVV10 relaxation of a slab in our DFT code, 4 runs (40 to 112 atoms): 25 to 810 s each on 16 vCPUs (Intel Xeon).", "r²SCAN+rVV10 single point of a slab in our DFT code, 3 runs (40 to 112 atoms): 76 to 504 s each on 16 vCPUs (Intel Xeon)."]}